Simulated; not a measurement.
{"formula": "Pm6NiSi2S14", "space_group": "P3", "property": "Bader charges", "method": {"name": "r²SCAN, with Bader's analysis of the density", "program": "our DFT code", "known_error": "In our tests on ten compounds of lanthanides with 4f in the core, our DFT code's charge on the lanthanide was 0.03 to 0.08 e higher than VASP's, and no other element's differed by more."}, "notes": ["Sites are numbered by element in the order of the structure's list, and are given only where an element's atoms differ by 0.05 e or more.", "A Bader charge is not an oxidation state: in a salt it's usually smaller, and in an alloy it also counts how the atoms share the space.", "Our own script averages the atoms' charges, and gives any maximum of the density on a bond between two like atoms of a non-metal or metalloid to those atoms.", "The remaining notes are on the crystal's structure and ground state.", "Pm is calculated as trivalent, with its 4f electrons held in the core, so their moment and levels are left out. Its PAW file is pslibrary's, regenerated with an added f projector that was set by agreement with VASP.", "r²SCAN can choose the wrong magnetic order, or give one to a crystal that really has none."], "caution": "The crystal's structure or ground state is in some doubt; see the notes after the results.", "structure": {"cell": {"a": 10.086, "c": 5.701}, "sites": [["Pm", "3d", 0.1255, 0.3553, 0], ["Pm", "3d", 0.3561, 0.2313, 0.5009], ["Ni", "1a", 0, 0, 0.2693], ["Si", "1b", "1/3", "2/3", 0.4109], ["Si", "1c", "2/3", "1/3", 0.9174], ["S", "1b", "1/3", "2/3", 0.7781], ["S", "1c", "2/3", "1/3", 0.2842], ["S", "3d", 0.0832, 0.2416, 0.5022], ["S", "3d", 0.1106, 0.5868, 0.2687], ["S", "3d", 0.2407, 0.1547, 0.0327], ["S", "3d", 0.5225, 0.1109, 0.774]], "relaxed_in": "r²SCAN", "starting_structure": "a guess, made by putting other elements into another crystal's structure, and relaxing or resizing it with learned potentials"}, "values": {"mean_charges_e": {"Pm": 1.98, "Ni": 0.84, "Si": 2.72, "S": -1.3}, "charges_of_unlike_sites_e": {"S1": -1.4, "S2": -1.39, "S3": -1.21, "S4": -1.35, "S5": -1.2, "S6": -1.35}, "mean_basin_volumes_Å3": {"Pm": 18.0, "Ni": 11.1, "Si": 5.3, "S": 26.6}}, "ground_state": {"method": "r²SCAN", "program": "our DFT code", "energy_above_hull_meV_per_atom": 0, "magnetic_order_without_4f_moments": "ferromagnetic", "kind_of_order_is_decided_in_this_method": false}, "notes_on_the_results": {"notes": ["The remaining notes are on the crystal's structure and ground state.", "The magnetic order is undecided, since the lowest states are too close to rank with confidence.", "The gap depends on the order: in r²SCAN and on the same k-points, another state, with opposed spins and no net moment, has a gap that is 0.06 eV wider.", "Without a U, the gap in r²SCAN of a compound with moments on an open d shell can be several times too narrow."]}, "run_times": {"this_property": ["Our DFT code, r²SCAN single point with Bader charges (23 atoms, 112 k-points, spin-polarised): 60 s on 16 vCPUs (Intel Xeon)."]}}